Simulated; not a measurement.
{"title": "Diffusion of Br through IrAl, as an interstitial", "series": ["Br in intermetallic compounds, between the sites", "Light impurities in IrAl, between the sites"], "method": "Plane-wave PAW DFT in VASP 6.6.1, in a neutral periodic cell of the ideal crystal, of fixed size, with no spin–orbit coupling. The supercells have no spin, though PBEsol tested the guest's main structures for a moment. The learned potentials PET-OMat-S 1.0 and PET-MAD-S 1.6 proposed structures and shaped the optimiser's steps, and give none of the values. r²SCAN relaxed them with quicker settings: a coarse 2×2×2 k-mesh, a smearing of 0.2 eV, a cutoff of 400 eV, and softer PAW datasets, some with fewer semicore shells. Those also gave the guest's force constants, by central differences with the host held still. Its final energies are single points at 500 eV, with the recommended or harder datasets, on a 5×5×5 mesh in the coarse mesh's density (Harris's energy), extrapolated from a smearing of 0.1 eV to none. For those each structure was given any symmetry that it had within 0.1 Å, and stretched to those datasets' lattice, which was relaxed at 800 eV. r²SCAN+rVV10, PBEsol and RPBE gave single points at those structures on the coarse mesh, stretched to each one's own lattice (for r²SCAN+rVV10 only to first order, by the pressure), and take r²SCAN's correction for the mesh and its force constants. Each relaxed its own gases and elements.", "search": "Between them the potentials found 11 forms and tried 77 paths. r²SCAN's runs on those that could matter numbered 5 for single points, 2 for relaxations and 1 for searches for saddles. Each new saddle that converged was followed down to its ends. Twenty random cases were searched again, harder and from another seed but with the same potentials. They gave no path that was over 0.02 eV (1%) lower. The guest may push out a host atom that stays near, but the crystal has no other defect. In a real film, grain boundaries are often much faster than the lattice.", "definitions": "A migration barrier is the highest saddle of the lowest path found on which the guest can travel without end in those directions, over its lowest form. Directions are on the conventional cell's three axes. The diffusivity is a lone interstitial's, from harmonic transition-state theory for each hop found, summed over the crystal's network of them. It counts only the guest's own vibrations, and leaves out the host's, tunnelling, recrossing, expansion, melting and changes of phase. The theory fails where a barrier is under a few kT, and an error of 0.1 eV is 0.75 decades at 400 °C. The activation energy and D₀ are those of the tangent to ln D against 1/kT. The permeability is the interstitials' steady flux times a film's thickness, with 1 bar of each named gas on one side and no guest on the other. It assumes a dilute solution, surfaces in equilibrium with the gases, and that no compound of the guest forms, so under a reactive gas it's only a coefficient, to be scaled down to the guest's real activity. A relaxation volume is the defect's swelling of the crystal at a fixed shape: the rise in the cell's pressure times its volume, over the bulk modulus for an even scaling of the perfect crystal. A free crystal's can differ much where the crystal is anisotropic or its atoms shift under pressure, and a small one even in sign. The strain energy is roughly what the even swelling would release, and hasn't been taken off.", "known_errors": "We found no sound measurement for this sort of guest and host, so these values are unchecked. In tests, a still finer mesh moved barriers by up to 0.04 eV (3%) in eight cases, harder datasets at 600 eV by up to 0.01 eV (1%) in six, and a self-consistent density by as much in five. The fine mesh's own correction can be 0.2 eV (about 10%), so the path that the coarse one chose may not be quite the lowest. The cell's size wasn't tested. Relaxation volumes come from the coarse mesh, and were up to 12% off for five interstitials, and probably about 20% for copper's vacancy, though one doubtful test gave 50%. A hop that seemed to lie well under the highest had only one single point, which can miss its top.", "doubts": ["Some of these results are doubtful; see the notes after them."], "host": {"name": "IrAl", "structure": "CsCl type", "space_group": "Pm-3m (221)", "r²SCAN lattice constants, Å": [2.994, 2.994, 2.994], "r²SCAN bulk modulus, under a uniform stretch with no relaxation, GPa": 253, "supercell": "108 sites, about 13 Å or more from their images", "formation energy, eV per atom": {"r²SCAN": -1.07, "r²SCAN+rVV10": -1.06, "PBEsol": -0.94, "RPBE": -0.94}, "r²SCAN mean Bader charges, e": {"Ir": -2.25, "Al": 2.25}}, "traps": "In r²SCAN, the Al vacancy binds this guest by 5.40 eV. In r²SCAN, the Ir vacancy binds this guest by 5.38 eV. With vacancies in equilibrium, r²SCAN has at most about 10^-36 of the guests as interstitials at 400 °C. So a measured diffusivity would be that much lower, unless the guest moves faster with vacancies, which wasn't calculated. Such traps lower the effective diffusivity, but not the steady permeation by interstitials.", "values": {"migration barrier in all three dimensions, eV": {"static": {"r²SCAN": 1.05, "r²SCAN+rVV10": 1.06, "PBEsol": 1.04, "RPBE": 0.94}, "with zero-point energies": {"r²SCAN": 1.04, "r²SCAN+rVV10": 1.05, "PBEsol": 1.03, "RPBE": 0.93}}, "agreement": "r²SCAN, r²SCAN+rVV10, PBEsol and RPBE put the lowest static barrier from 0.94 to 1.06 eV, a spread of 11% of r²SCAN's value.", "diffusivity": {"log₁₀ D, with D in m²/s": {"100 °C": {"r²SCAN": -21.6, "r²SCAN+rVV10": -21.8, "PBEsol": -21.3, "RPBE": -20.0}, "400 °C": {"r²SCAN": -15.3, "r²SCAN+rVV10": -15.4, "PBEsol": -15.1, "RPBE": -14.4}, "800 °C": {"r²SCAN": -12.4, "r²SCAN+rVV10": -12.4, "PBEsol": -12.3, "RPBE": -11.8}}, "activation energy at 400 °C, eV": {"r²SCAN": 1.05, "r²SCAN+rVV10": 1.06, "PBEsol": 1.03, "RPBE": 0.93}, "log₁₀ D₀ at 400 °C, with D₀ in m²/s": {"r²SCAN": -7.5, "r²SCAN+rVV10": -7.4, "PBEsol": -7.4, "RPBE": -7.4}}, "log₁₀ of the permeability, in atoms m⁻¹ s⁻¹": {"under Br₂": {"100 °C": {"r²SCAN": -147.5, "r²SCAN+rVV10": -146.3, "PBEsol": -133.7, "RPBE": -133.5}, "400 °C": {"r²SCAN": -74.1, "r²SCAN+rVV10": -73.4, "PBEsol": -66.4, "RPBE": -66.3}, "800 °C": {"r²SCAN": -39.9, "r²SCAN+rVV10": -39.5, "PBEsol": -35.2, "RPBE": -35.1}}, "under HBr and H₂": {"100 °C": {"r²SCAN": -155.2, "r²SCAN+rVV10": -153.9, "PBEsol": -141.3, "RPBE": -140.4}, "400 °C": {"r²SCAN": -78.5, "r²SCAN+rVV10": -77.8, "PBEsol": -70.8, "RPBE": -70.3}, "800 °C": {"r²SCAN": -42.9, "r²SCAN+rVV10": -42.4, "PBEsol": -38.0, "RPBE": -37.7}}}}, "the lowest form, in r²SCAN": {"form": "The guest lies 1.59 Å from the nearest site, which is one of Al.", "guest's nearest atoms' distances, Å": {"Al": [2.16, 2.16], "Ir": [2.3, 2.3, 2.72, 2.72]}, "guest's Bader charge, e": -0.74, "guest's Bader volume, Å³": 15.6, "quanta of the guest's vibrations, meV": [28, 32, 42], "relaxation volume, Å³": 33.5, "strain energy of the fixed cell, eV": 0.61, "atoms around the guest (x y z from it, Å)": "Al 0.71 0.00 -2.04; Al 0.71 0.00 2.04; Ir -1.27 -1.91 0.00; Ir -1.27 1.91 0.00; Ir 2.24 1.54 0.00; Ir 2.24 -1.54 0.00; Al -2.51 0.00 1.43; Al -2.51 0.00 -1.43; Al 0.53 -2.99 1.44; Al 0.53 2.99 -1.44; Al 0.53 2.99 1.44; Al 0.53 -2.99 -1.44"}, "the highest saddle for travel in all three dimensions, in r²SCAN": {"on a hop in which": "the guest moves 1.37 Å", "form": "The guest lies 1.58 Å from the nearest site, which is one of Al.", "guest's nearest atoms' distances, Å": {"Al": [2.16, 2.4, 2.4, 2.75], "Ir": [2.22, 2.22]}, "guest's Bader charge, e": -0.92, "guest's Bader volume, Å³": 16.2, "quanta of the guest's vibrations across the path, meV": [37, 47], "relaxation volume, Å³": 34.8, "strain energy of the fixed cell, eV": 0.66, "atoms around the guest (x y z from it, Å)": "Al 1.53 0.00 1.53; Ir -0.49 -2.11 -0.49; Ir -0.49 2.11 -0.49; Al -2.06 0.00 1.22; Al 1.22 0.00 -2.06; Al -1.95 0.00 -1.95; Ir -0.39 1.54 2.65; Ir -0.39 -1.54 2.65; Ir 2.65 1.54 -0.39; Ir 2.65 -1.54 -0.39; Al 1.13 -3.07 1.13; Al 1.13 3.07 1.13"}, "path": {"about": "These hops can be repeated without end, with any steps between forms that differ by under 0.35 Å, which are taken to have no barrier and aren't listed. Energies here are r²SCAN's with the quicker settings, which can be 0.1 eV or more off, over form A, which is the lowest. A form with no energy wasn't fully relaxed in DFT, and its shape may be a learned potential's.", "forms": {"A": {"energy, eV": 0.0, "form": "The guest lies 1.59 Å from the nearest site, which is one of Al.", "guest's nearest atoms' distances, Å": {"Al": [2.16, 2.16], "Ir": [2.3, 2.3, 2.72, 2.72]}}, "B": {"energy, eV": -0.1, "form": "The guest lies 1.57 Å from the nearest site, which is one of Al.", "guest's nearest atoms' distances, Å": {"Al": [2.17, 2.17], "Ir": [2.26, 2.47, 2.47, 2.76]}}}, "hops": [{"from": "B", "to": "A", "top, eV": null, "note": "No saddle was shown to join these forms. The path is a learned potential's or a straight one, which DFT checked only by single points."}, {"from": "A", "to": "A", "in which": "the guest moves 1.37 Å", "top, eV": 0.96}, {"from": "A", "to": "B", "top, eV": null, "note": "No saddle was shown to join these forms. The path is a learned potential's or a straight one, which DFT checked only by single points."}]}, "notes_on_the_results": {"doubts": ["In r²SCAN, vacancies of all its elements, in the crystal's own proportions, cost only -0.02 eV each. So the real crystal is probably full of them, and the ideal one may describe it poorly.", "The fixed cell holds 0.61 eV of strain with the lowest interstitial, and in a larger one its energy would probably be lower by half of that or more.", "The fixed cell holds 0.66 eV of strain with the highest saddle, and in a larger one its energy would probably be lower by half of that or more."]}, "run_times": ["a perfect crystal, relaxed in r²SCAN in VASP, 4 runs (1 to 2 atoms): 28 to 86 s each on 32 vCPUs (AMD EPYC, Intel Xeon).", "a perfect crystal, relaxed in PBEsol in VASP, 3 runs (1 to 2 atoms): 27 to 42 s each on 32 vCPUs (AMD EPYC).", "a perfect crystal, relaxed in RPBE in VASP, 3 runs (1 to 2 atoms): 27 to 52 s each on 32 vCPUs (AMD EPYC).", "a perfect crystal, relaxed in r²SCAN+rVV10 in VASP, 3 runs (1 to 2 atoms): 52 to 92 s each on 32 vCPUs (AMD EPYC, Intel Xeon).", "a reference gas, relaxed in r²SCAN in VASP, with its vibrations, 3 runs (2 atoms): 171 to 225 s each on 16 vCPUs (AMD EPYC).", "a reference gas, relaxed in PBEsol in VASP, with its vibrations, 3 runs (2 atoms): 78 to 195 s each on 16 vCPUs (AMD EPYC).", "a reference gas, relaxed in RPBE in VASP, with its vibrations, 3 runs (2 atoms): 80 to 177 s each on 16 vCPUs (AMD EPYC).", "a reference gas, relaxed in r²SCAN+rVV10 in VASP, with its vibrations, 3 runs (2 atoms): 389 to 766 s each on 16 vCPUs (AMD EPYC).", "single points in r²SCAN and r²SCAN+rVV10 in VASP, with Bader charges by critic2, and r²SCAN's levels on the fine mesh, 4 runs (108 to 109 atoms): 1,944 to 4,762 s each on 32 vCPUs (AMD EPYC, Intel Xeon).", "a PBEsol single point in VASP, on the coarse mesh, 4 runs (108 to 109 atoms): 514 to 609 s each on 16 vCPUs (AMD EPYC, Intel Xeon).", "a RPBE single point in VASP, on the coarse mesh, 4 runs (108 to 109 atoms): 447 to 526 s each on 16 vCPUs (AMD EPYC, Intel Xeon).", "a search for forms and paths with the learned potential PET-OMat-S 1.0, which only proposes structures (109 atoms): 409 s on 8 vCPUs (Intel Xeon).", "a search for forms and paths with the learned potential PET-MAD-S 1.6, which only proposes structures (109 atoms): 624 s on 8 vCPUs (Intel Xeon).", "the choice of the next runs, with any further paths from the learned potential PET-OMat-S 1.0, 3 runs: 1 to 2 s each on 4 vCPUs (AMD EPYC, Intel Xeon).", "a r²SCAN single point in VASP, to screen a proposed structure, 5 runs (109 atoms): 416 to 830 s each on 16 vCPUs (AMD EPYC, Intel Xeon).", "a r²SCAN relaxation in VASP, with the guest's force constants, 2 runs (109 atoms): 1,290 to 1,396 s each on 32 vCPUs (AMD EPYC).", "a r²SCAN search for a saddle in VASP, with the guest's force constants and a descent to its ends (109 atoms): 4,128 s on 32 vCPUs (Intel Xeon).", "PBEsol single points in VASP, with and without spin, 2 runs (109 atoms): 1,322 to 1,346 s each on 16 vCPUs (AMD EPYC)."]}